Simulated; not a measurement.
{"formula": "NaBa4P3O", "space_group": "I4/mcm", "property": "effective masses", "method": {"name": "r²SCAN+rVV10 without spin–orbit coupling or phonons, as the bare bands' conductivity masses, averaged over each edge's carriers at 300 K", "program": "The DFT code and BoltzTraP2 26.3.1", "known_error": "In our tests against HSE06 with spin–orbit coupling, r²SCAN's mean masses were 8% off for the electrons of 12 semiconductors and 13% off for the holes of nine, which were mostly too light."}, "notes": ["A carrier's mass is the harmonic mean over directions.", "The distance to the next band is the least at one k-point, among the states within 0.1 eV of the edge.", "Coordinates of k are in the reciprocal axes of the conventional cell.", "The remaining notes are on the crystal's structure and ground state.", "The gap in r²SCAN+rVV10 is typically 20 to 30% too narrow, by our tests."], "structure": {"cell": {"a": 7.976, "c": 15.835}, "sites": [["Na", "4c", 0, 0, 0], ["Ba", "16l", 0.1733, 0.6733, 0.149], ["P", "4a", 0, 0, 0.25], ["P", "8h", 0.3987, 0.8987, 0], ["O", "4b", 0, 0.5, 0.25]], "relaxed_in": "r²SCAN+rVV10", "starting_structure": "a guess, made by putting other elements into a known structure and scaling its cell"}, "values": {"electron_mass_mₑ": 0.6, "electron_density_of_states_mass_mₑ": 1.4, "effective_density_of_conduction_states_at_300_K_per_cm3": 4.3e+19, "conduction_bottom_at": "zone-boundary point k = (0.5, 0.5, 0)", "distance_to_the_next_conduction_band_eV": 0.5, "hole_mass_mₑ": 1.7, "hole_masses_by_direction_mₑ": {"in the ab plane": 1.3, "along c": 6.9}, "hole_density_of_states_mass_mₑ": 1.9, "effective_density_of_valence_states_at_300_K_per_cm3": 6.6e+19, "valence_top_at": "Γ", "distance_to_the_next_valence_band_eV": 0.04}, "ground_state": {"method": "r²SCAN+rVV10", "program": "dft", "energy_above_hull_meV_per_atom": 11, "magnetic_order": "none"}, "run_times": {"this_property": ["r²SCAN+rVV10 single point with band energies, 6 runs (18 atoms, 16 k-points): from 4 s (bands at 20 k-points) to 70 s (bands at 320 k-points) on 16 vCPUs, summing to 3.8 min.", "BoltzTraP2, band interpolation and Boltzmann transport (18 atoms, 6 bands, 501 irreducible k-points): 12 s on 4 vCPUs (Intel Xeon).", "Together these used 61 vCPU-minutes."]}}